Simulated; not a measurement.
{"series": "Selective deposition: each precursor on a layer of aniline on amorphous HfO₂ with 6.7 OH per nm²", "what_changes": "the precursor", "about": "These values are gathered from the members' own records, and the series may have further members that aren't given here. A pair of members is compared in the methods that have both. The methods disagree on it if two put it in opposite orders, each by more than any stated margin, and it's otherwise too close to tell if one is within that margin. Signs are counted likewise. A percentage is null where the mean size is within the margin. Agreement between methods doesn't show that they're right.", "quantities": [{"quantity": "the whole precursor's adsorption energy on the full layer, in eV", "methods_and_checks": ["Plane-wave PAW DFT on slabs in the DFT code. Learned potentials proposed the structures, r²SCAN+rVV10 converged them, and any other method is a single point on those. Energies have no zero-point terms. Each member has the fastest of its searched reactions, by transition-state theory at 250 °C and 10 Pa, so the sort can change along the series. A product can fall back until its by-product leaves, or until a further step uses it up, which is assumed to take a second. An H atom that splits off an arriving molecule on a metal is assumed not to return. The layer is one packing in a small periodic cell, on an ideal slab, and a missing molecule repeats in every cell. A real layer has a range of gaps, and boundaries and dirt, and can spread aside to make room. A co-reactant can also change it, as by hydrolysing a silane's remaining ligands. So these numbers don't say whether a real film grows. No barrier in a layer has been checked against a measurement. Forty cases on layers were searched again, from another seed and with twice the effort. In r²SCAN+rVV10, 76 bound states moved by 0.06 eV on average (5% of the binding), and three were lower by 0.2 to 0.9 eV. 126 reactions' tops moved by 0.15 eV (13% of their mean distance from the gas's level): 12 were lower by 0.2 to 1.3 eV, and 14 higher by 0.2 to 1.0. So the fastest rate at 250 °C moved over a hundredfold on 17 of 75 faces. Both searches share their potentials and their rules for sites, and can miss the same path. These are calculated steps on ideal slabs, and no forecast of whether or where a film grows, even where the methods agree. A rule that we built on such steps called 22 of 50 published cases of selective deposition rightly (44%), where always saying “no selectivity” gets 25."], "members": [{"member": "GaCl₃ [gallium trichloride]", "r²SCAN+rVV10": -1.14, "rev-vdW-DF2": -0.96, "optB88-vdW": -1.08, "HSE06-D3(BJ)": -1.14, "ωB97M-V": -1.11}, {"member": "GaMe₃ [trimethylgallium]", "r²SCAN+rVV10": -0.57, "rev-vdW-DF2": -0.45, "optB88-vdW": -0.64, "HSE06-D3(BJ)": -0.58, "ωB97M-V": -0.63}, {"member": "Hf(MeCp)₂Me(OMe) [methoxo(methyl)bis(methylcyclopentadienyl)hafnium]", "r²SCAN+rVV10": -0.81, "rev-vdW-DF2": -0.69, "optB88-vdW": -1.01, "HSE06-D3(BJ)": -0.86, "ωB97M-V": -0.94}, {"member": "Hf(MeCp)₂Me₂ [dimethylbis(methylcyclopentadienyl)hafnium]", "r²SCAN+rVV10": -0.71, "rev-vdW-DF2": -0.64, "optB88-vdW": -0.96, "HSE06-D3(BJ)": -0.79}, {"member": "Hf(NEtMe)₄ [tetrakis(ethylmethylamido)hafnium]", "r²SCAN+rVV10": -0.83, "rev-vdW-DF2": -0.74, "optB88-vdW": -1.13, "HSE06-D3(BJ)": -0.89, "ωB97M-V": -0.96}, {"member": "Hf(NMe₂)₄ [tetrakis(dimethylamido)hafnium]", "r²SCAN+rVV10": -0.72, "rev-vdW-DF2": -0.63, "optB88-vdW": -0.97, "HSE06-D3(BJ)": -0.8, "ωB97M-V": -0.82}, {"member": "Hf(OiPr)₄ [tetraisopropoxohafnium]", "r²SCAN+rVV10": -1.05, "rev-vdW-DF2": -0.88, "optB88-vdW": -1.39, "HSE06-D3(BJ)": -1.05, "ωB97M-V": -1.22}, {"member": "Hf(OtBu)₄ [tetrakis(tert-butoxo)hafnium]", "r²SCAN+rVV10": -1.03, "rev-vdW-DF2": -0.88, "optB88-vdW": -1.42, "HSE06-D3(BJ)": -1.08, "ωB97M-V": -1.2}, {"member": "HfCp(NMe₂)₃ [(cyclopentadienyl)tris(dimethylamido)hafnium]", "r²SCAN+rVV10": -0.73, "rev-vdW-DF2": -0.65, "optB88-vdW": -0.96, "HSE06-D3(BJ)": -0.79, "ωB97M-V": -0.85}, {"member": "HfCp(OMe)₃ [(cyclopentadienyl)trimethoxohafnium]", "r²SCAN+rVV10": -0.73, "rev-vdW-DF2": -0.58, "optB88-vdW": -0.85, "HSE06-D3(BJ)": -0.74, "ωB97M-V": -0.82}, {"member": "HfCpCl₃ [trichloro(cyclopentadienyl)hafnium]", "r²SCAN+rVV10": -0.59, "rev-vdW-DF2": -0.54, "optB88-vdW": -0.75, "HSE06-D3(BJ)": -0.71, "ωB97M-V": -0.69}, {"member": "HfCp₂Me₂ [bis(cyclopentadienyl)dimethylhafnium]", "r²SCAN+rVV10": -0.67, "rev-vdW-DF2": -0.58, "optB88-vdW": -0.85, "HSE06-D3(BJ)": -0.72, "ωB97M-V": -0.8}, {"member": "HfI₄ [hafnium tetraiodide]", "r²SCAN+rVV10": -0.58, "rev-vdW-DF2": -0.49, "optB88-vdW": -0.73, "HSE06-D3(BJ)": -0.84, "ωB97M-V": -0.72}, {"member": "InCp [(cyclopentadienyl)indium]", "r²SCAN+rVV10": -0.49, "optB88-vdW": -0.57, "HSE06-D3(BJ)": -0.51, "ωB97M-V": -0.55}, {"member": "InMe₃ [trimethylindium]", "r²SCAN+rVV10": -0.67, "rev-vdW-DF2": -0.53, "optB88-vdW": -0.74, "HSE06-D3(BJ)": -0.68, "ωB97M-V": -0.72}, {"member": "LaCp₃ [tris(cyclopentadienyl)lanthanum]", "r²SCAN+rVV10": -0.95, "rev-vdW-DF2": -0.76, "optB88-vdW": -1.13, "HSE06-D3(BJ)": -0.93, "ωB97M-V": -1.14}, {"member": "MoO₂Cl₂ [dichlorodioxomolybdenum]", "r²SCAN+rVV10": -0.51, "rev-vdW-DF2": -0.35, "optB88-vdW": -0.58, "HSE06-D3(BJ)": -0.58}, {"member": "Ru(tmm)(CO)₃ [tricarbonyl(trimethylenemethane)ruthenium]", "r²SCAN+rVV10": -0.49, "rev-vdW-DF2": -0.43, "optB88-vdW": -0.63, "HSE06-D3(BJ)": -0.54, "ωB97M-V": -0.53}, {"member": "ZnEt₂ [diethylzinc]", "r²SCAN+rVV10": -0.62, "rev-vdW-DF2": -0.46, "optB88-vdW": -0.68, "HSE06-D3(BJ)": -0.62, "ωB97M-V": -0.68}, {"member": "ZrCl₄ [zirconium tetrachloride]", "r²SCAN+rVV10": -0.65, "rev-vdW-DF2": -0.49, "optB88-vdW": -0.69, "HSE06-D3(BJ)": -0.71, "ωB97M-V": -0.72}, {"member": "ZrCp(NMe₂)₃ [(cyclopentadienyl)tris(dimethylamido)zirconium]", "r²SCAN+rVV10": -0.74, "rev-vdW-DF2": -0.65, "optB88-vdW": -0.95, "HSE06-D3(BJ)": -0.8, "ωB97M-V": -0.86}]}, {"quantity": "the energy of the fastest reaction's top on the full layer, from the reactants, in eV"}, {"quantity": "the whole precursor's adsorption energy on the layer with one molecule missing, in eV", "methods_and_checks": ["Plane-wave PAW DFT on slabs in the DFT code. Learned potentials proposed the structures, r²SCAN+rVV10 converged them, and any other method is a single point on those. Energies have no zero-point terms. Each member has the fastest of its searched reactions, by transition-state theory at 250 °C and 10 Pa, so the sort can change along the series. A product can fall back until its by-product leaves, or until a further step uses it up, which is assumed to take a second. An H atom that splits off an arriving molecule on a metal is assumed not to return. The layer is one packing in a small periodic cell, on an ideal slab, and a missing molecule repeats in every cell. A real layer has a range of gaps, and boundaries and dirt, and can spread aside to make room. A co-reactant can also change it, as by hydrolysing a silane's remaining ligands. So these numbers don't say whether a real film grows. No barrier in a layer has been checked against a measurement. Forty cases on layers were searched again, from another seed and with twice the effort. In r²SCAN+rVV10, 76 bound states moved by 0.06 eV on average (5% of the binding), and three were lower by 0.2 to 0.9 eV. 126 reactions' tops moved by 0.15 eV (13% of their mean distance from the gas's level): 12 were lower by 0.2 to 1.3 eV, and 14 higher by 0.2 to 1.0. So the fastest rate at 250 °C moved over a hundredfold on 17 of 75 faces. Both searches share their potentials and their rules for sites, and can miss the same path. These are calculated steps on ideal slabs, and no forecast of whether or where a film grows, even where the methods agree. A rule that we built on such steps called 22 of 50 published cases of selective deposition rightly (44%), where always saying “no selectivity” gets 25."], "members": [{"member": "GaCl₃ [gallium trichloride]", "r²SCAN+rVV10": -1.19, "rev-vdW-DF2": -1.0, "optB88-vdW": -1.19, "HSE06-D3(BJ)": -1.22, "ωB97M-V": -1.17}, {"member": "GaMe₃ [trimethylgallium]", "r²SCAN+rVV10": -0.7, "rev-vdW-DF2": -0.56, "optB88-vdW": -0.8, "HSE06-D3(BJ)": -0.76, "ωB97M-V": -0.77}, {"member": "Hf(MeCp)₂Me(OMe) [methoxo(methyl)bis(methylcyclopentadienyl)hafnium]", "r²SCAN+rVV10": -0.91, "rev-vdW-DF2": -0.73, "optB88-vdW": -1.13, "HSE06-D3(BJ)": -0.99, "ωB97M-V": -1.11}, {"member": "Hf(MeCp)₂Me₂ [dimethylbis(methylcyclopentadienyl)hafnium]", "r²SCAN+rVV10": -0.84, "rev-vdW-DF2": -0.72, "optB88-vdW": -1.05, "HSE06-D3(BJ)": -0.9, "ωB97M-V": -0.98}, {"member": "Hf(NEtMe)₄ [tetrakis(ethylmethylamido)hafnium]", "r²SCAN+rVV10": -0.98, "rev-vdW-DF2": -0.79, "optB88-vdW": -1.29, "HSE06-D3(BJ)": -1.03, "ωB97M-V": -1.17}, {"member": "Hf(NMe₂)₄ [tetrakis(dimethylamido)hafnium]", "r²SCAN+rVV10": -0.93, "rev-vdW-DF2": -0.74, "optB88-vdW": -1.17, "HSE06-D3(BJ)": -1.01, "ωB97M-V": -1.1}, {"member": "Hf(OiPr)₄ [tetraisopropoxohafnium]", "r²SCAN+rVV10": -1.09, "rev-vdW-DF2": -0.93, "optB88-vdW": -1.41, "HSE06-D3(BJ)": -1.15, "ωB97M-V": -1.27}, {"member": "Hf(OtBu)₄ [tetrakis(tert-butoxo)hafnium]", "r²SCAN+rVV10": -1.16, "rev-vdW-DF2": -0.9, "optB88-vdW": -1.51, "HSE06-D3(BJ)": -1.2, "ωB97M-V": -1.4}, {"member": "HfCp(NMe₂)₃ [(cyclopentadienyl)tris(dimethylamido)hafnium]", "r²SCAN+rVV10": -0.81, "rev-vdW-DF2": -0.72, "optB88-vdW": -1.07, "HSE06-D3(BJ)": -0.9, "ωB97M-V": -0.94}, {"member": "HfCp(OMe)₃ [(cyclopentadienyl)trimethoxohafnium]", "note": "It binds more strongly beyond a barrier to its entry.", "r²SCAN+rVV10": -0.98, "rev-vdW-DF2": -0.82, "optB88-vdW": -1.21, "HSE06-D3(BJ)": -1.07, "ωB97M-V": -1.13}, {"member": "HfCpCl₃ [trichloro(cyclopentadienyl)hafnium]", "r²SCAN+rVV10": -0.79, "rev-vdW-DF2": -0.64, "optB88-vdW": -0.95, "HSE06-D3(BJ)": -0.93, "ωB97M-V": -0.95}, {"member": "HfCp₂Me₂ [bis(cyclopentadienyl)dimethylhafnium]", "r²SCAN+rVV10": -0.79, "rev-vdW-DF2": -0.67, "optB88-vdW": -0.97, "HSE06-D3(BJ)": -0.85, "ωB97M-V": -0.92}, {"member": "HfI₄ [hafnium tetraiodide]", "r²SCAN+rVV10": -0.69, "rev-vdW-DF2": -0.55, "HSE06-D3(BJ)": -1.1, "ωB97M-V": -0.91}, {"member": "InCp [(cyclopentadienyl)indium]", "r²SCAN+rVV10": -0.66, "rev-vdW-DF2": -0.5, "optB88-vdW": -0.76, "HSE06-D3(BJ)": -0.76, "ωB97M-V": -0.86}, {"member": "InMe₃ [trimethylindium]", "r²SCAN+rVV10": -0.81, "rev-vdW-DF2": -0.62, "optB88-vdW": -0.88, "HSE06-D3(BJ)": -0.83, "ωB97M-V": -0.88}, {"member": "LaCp₃ [tris(cyclopentadienyl)lanthanum]", "r²SCAN+rVV10": -1.16, "rev-vdW-DF2": -0.94, "optB88-vdW": -1.34, "HSE06-D3(BJ)": -1.15, "ωB97M-V": -1.38}, {"member": "MoO₂Cl₂ [dichlorodioxomolybdenum]", "r²SCAN+rVV10": -1.29, "optB88-vdW": -1.14, "HSE06-D3(BJ)": -1.29}, {"member": "Ru(tmm)(CO)₃ [tricarbonyl(trimethylenemethane)ruthenium]", "r²SCAN+rVV10": -0.57, "rev-vdW-DF2": -0.31, "optB88-vdW": -0.7, "HSE06-D3(BJ)": -0.54, "ωB97M-V": -0.69}, {"member": "ZnEt₂ [diethylzinc]", "r²SCAN+rVV10": -0.8, "rev-vdW-DF2": -0.56, "optB88-vdW": -0.82, "HSE06-D3(BJ)": -0.8, "ωB97M-V": -0.89}, {"member": "ZrCl₄ [zirconium tetrachloride]", "r²SCAN+rVV10": -1.7, "rev-vdW-DF2": -1.31, "optB88-vdW": -1.66, "HSE06-D3(BJ)": -1.95, "ωB97M-V": -2.09}, {"member": "ZrCp(NMe₂)₃ [(cyclopentadienyl)tris(dimethylamido)zirconium]", "r²SCAN+rVV10": -0.82, "rev-vdW-DF2": -0.69, "optB88-vdW": -1.03, "ωB97M-V": -0.93}]}, {"quantity": "the energy of the fastest reaction's top on the layer with one molecule missing, from the reactants, in eV"}]}